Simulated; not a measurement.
{"formula": "Ti3Co4In", "space_group": "R-3m", "property": "magnetic ground state among collinear orders", "method": {"name": "r²SCAN", "program": "dft", "known_error": "On metals of V to Ni other than oxides and halides in our tests, it told rightly whether a magnet has a net moment or is an antiferromagnet in 82 of 96, made strong magnets' net moments 14% too large on average, and gave moments to 13 of 22 that have no magnetic order. Its competing phases and elements may have used one too. Put on one zero, their energies agreed within 0.13 meV per atom in nine of ten, but about one magnetic run in fifty ended in another state."}, "notes": ["The moments are spins alone, and a site's is that within a sphere whose radius is about 0.4 of its atom's shortest bond.", "A label such as Ti1 counts that element's sites, in the structure's order.", "The polarisation is averaged over about 0.1 eV.", "r²SCAN can give a metal moments that are too large, or that the real one lacks, and can choose the wrong order."], "caution": "Some of these results are doubtful; see the notes after them.", "structure": {"cell": {"a": 4.244, "c": 20.952}, "sites": [["Ti", "3a", 0, 0, 0], ["Ti", "6c", 0, 0, 0.2486], ["Co", "6c", 0, 0, 0.1185], ["Co", "6c", 0, 0, 0.3702], ["In", "3b", 0, 0, 0.5]], "relaxed_in": "r²SCAN", "starting_structure": "a guess, made by putting other elements into another crystal's structure, and relaxing or resizing it with learned potentials"}, "values": {"magnetic_order": "ferromagnetic", "kind_of_order_is_decided_in_this_method": true, "net_moment_μB_per_formula_unit": 3.0, "magnetisation_T": 0.32, "site_moments_μB": {"Ti1": -0.38, "Ti2": -0.33, "Co1": 1.17, "Co2": 1.32}, "spin_polarisation_at_fermi_level_percent": 100, "whole_band_gap_of_the_insulating_spin_eV": 0.75, "list_of_orders": [{"order": "parallel spins", "energy_meV_per_magnetic_atom": 0}, {"order": "spins opposed in all of the Co2–Co2 pairs at 2.90 Å and none of the Co1–Co1 pairs at 3.17 Å", "energy_meV_per_magnetic_atom": 47}, {"order": "spins opposed in 1/3 of the Co2–Co2 pairs at 2.90 Å and 1/3 of the Co1–Co1 pairs at 3.17 Å", "energy_meV_per_magnetic_atom": 65}]}, "ground_state": {"method": "r²SCAN", "program": "dft", "energy_above_hull_meV_per_atom": 0}, "notes_on_the_results": {"notes": ["By their coarse meshes of k-points, the list's energies can be several meV off.", "The opposed moments on Ti are too small to count in the order's name, and over 0.5 μB they would make it ferrimagnetic.", "This is the lowest state found from 18 collinear starts. The list's distances and energies, per Co, are from rougher runs with fewer k-points, on the structure relaxed from parallel spins. With the two compared states relaxed and with the full k-points, the best other state of short period (spins opposed in 1/3 of the Co2–Co2 pairs at 2.90 Å and 1/3 of Co1–Co1 at 3.17 Å) lies 59 meV per Co higher. An order that turns over less often, as with two layers up and two down, or unevenly, as with one spin in four, lies closer to parallel spins, at +44 meV per Co with the full k-points, but isn't counted as the best other state. The list leaves out further states, from +68 up.", "It is a half-metal, with its gap in the minority spin."]}}